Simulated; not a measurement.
{"what": "One Ar atom of 35 eV hits a rearranged form of bare β-Si₃N₄(0001), along the normal, as an ion from a plasma would", "aimed_at": "a point 0.1 Å from the middle of the widest gap between the top atoms", "series": "Other records change one of the energy, the projectile, the angle, the aim and the surface.", "method": "Born–Oppenheimer dynamics on r²SCAN forces from plane-wave PAW DFT in VASP, at a cutoff of 400 eV, with the PAW files Si_GW, N_GW_new, H_GW and Ar_GW, the Γ point, Gaussian smearing of 0.08 eV and no dipole correction. Our script moved the atoms by velocity Verlet, with a varying time step. The slab was relaxed in r²SCAN, to forces of 0.02 eV/Å, and starts at rest, with no thermal or zero-point motion. The Ar arrives as a neutral atom with 35 eV far from the surface, and stands for an ion that has been neutralised on its way in. The atoms at the slab's back are on weak springs, with friction and a mass of at least 16 daltons, so that they take up the shock as a deep solid would. Atoms over 4.9 Å to the side of the first contact have a weaker friction, which takes up what would have spread sideways, unless the projectile has touched them or they're off their sites. Spin-polarised states are tried as atoms come loose. They're also tried every 70 steps while a bond is broken. If a trial's state is lower, and the atom or group that gains the moment is loose, that gets the difference back as motion, having been pulled back by too high a state. Otherwise the difference is lost. Whatever comes clear of the slab is taken out of the cell, and its energy is corrected for the rest of its way by calculating it and the slab apart. The run ends 60 fs after the last atom had 1 eV or was on its way out, or at a limit of time or steps. It goes on for up to 510 fs after the hardest collision while a halogen, or a projectile heavier than He, is driven in and most of the energy is potential, since it may then rebound. If a bond has changed, an atom other than H is over 2 Å from its place, or the slab has gained or lost an atom, it's then relaxed with its back held, which is a sudden quench.", "surface": "The slab was cut from the bulk crystal, with five atomic planes. Its lowest layers are held at the bulk's places, and their cut bonds are capped with H. Its top was annealed with the learned potential PET-MAD-S 1.6, and r²SCAN+rVV10 then chose among several forms. This is the cleaved face, whose threefold Si and twofold N atoms have states in the gap. The crystal's own narrow channels run straight through the slab, to its held back. All that, and any count in its name, describes the surface as it was first made. A further search with nothing added, on learned potentials and then in DFT, found a rearranged form, which is the start here. Its energy against the first, in eV a cell, is -1.51 in r²SCAN+rVV10, -1.93 in RPBE and -1.71 in rev-vdW-DF2. Back bonds broken: 3 Si–N. New ones: 9 Si–N. Pairs of tetrahedra that share an edge, which may be unusually reactive: 9, against 0 at first. A real surface needn't have this form. The cell is Si₄₅N₆₀H₁₈, over 150 Å², and 7.5 Å thick. Here only 60 atoms count as its back, and the rest are free.", "known_errors": "This is one trajectory, and no yield or mean. The first collision changes smoothly with the aim and the energy, but what leaves and what damage stays can change wholly with a shift of a few tenths of an Å, as a real surface's vibrations would bring. The surface is undamaged, where one under a plasma is soon disordered. The electrons stay in their ground state, so an ion's neutralisation energy and any heating of the electrons are left out. Along the part of its path that lies no more than 1 Å outside the slab, Lindhard and Scharff's formula puts the projectile's loss to them at 1.4 eV (4% of its energy), which is only a rough guide for so slow an atom, and ignores the slab's gap, which should lessen it. The usual cells' sizes and frictions were tested with the learned potential NEP89 and a ZBL repulsion, on 780 impacts of Ar at 25 to 75 eV on 13 surfaces, against cells of about 800 to 1,500 atoms, which for the amorphous ones were wider but no deeper. The projectile's fate was the same in 97%, and the energy that it kept differed by a mean 0.4% of the impact's. Where either cell lost an atom off its top, both lost as many in about 70%. The counts of broken bonds differed by 28% of their mean. This sort of impact hasn't been checked against measurements.", "depths": "Depths count down from the host's top, which is the highest atom of its own elements in the slab at rest, outside any loose molecule, and are negative above that. Bonds are judged by distance.", "first_atoms_near_the_line_of_flight_in_r²SCAN": [{"atom": "N", "depth_Å": 1.71, "off_the_line_by_Å": 0.24, "bonded_to": "3 Si", "its_shortest_bond_Å": 1.77, "Bader_charge_e": -2.27}, {"atom": "Si", "depth_Å": 1.86, "off_the_line_by_Å": 1.54, "bonded_to": "4 N", "its_shortest_bond_Å": 1.73, "Bader_charge_e": 3.04}, {"atom": "Si", "depth_Å": 1.93, "off_the_line_by_Å": 1.88, "bonded_to": "4 N", "its_shortest_bond_Å": 1.72, "Bader_charge_e": 3.02}, {"atom": "Si", "depth_Å": 1.94, "off_the_line_by_Å": 1.91, "bonded_to": "4 N", "its_shortest_bond_Å": 1.72, "Bader_charge_e": 3.04}], "outcome_in_r²SCAN": "The Ar is reflected, and keeps 4.32 eV (12.4% of its energy). Nothing else leaves within 305 fs. No bond is left broken or new.", "the_trajectory_in_r²SCAN": {"fs": 305, "steps": 134, "the_projectile's_greatest_depth_Å": 1.52, "its_closest_approaches_Å": {"N": 1.62, "Si": 1.8}, "what_came_clear": [{"what": "Ar", "through": "the top", "clear_after_fs": 235, "kinetic_energy_far_away_eV": 4.32, "degrees_from_the_normal": 17, "turned_by_degrees": 163, "cost_of_the_rest_of_its_way_when_taken_out_eV": 0.02}], "greatest_kinetic_energy_of_one_of_the_slab's_atoms_eV": {"Si": {"in_the_trajectory": 3.26, "from_a_head-on_collision_of_two_free_atoms": 33.94}, "N": {"in_the_trajectory": 13.41, "from_a_head-on_collision_of_two_free_atoms": 26.91}}, "where_the_energy_is_at_the_end_eV": {"the_motion_of_all_that_left": 4.32, "the_motion_of_all_that_stayed": 4.71, "potential_energy": 4.87, "taken_up_by_friction": 21.17, "lost_by_the_total's_error": -0.07}, "some_steps": {"columns": ["fs", "the projectile's depth, Å", "its kinetic energy, eV", "its nearest atom, Å", "the slab's kinetic energy, eV", "the potential energy, eV"], "rows": [[1.0, -1.67, 35.02, "N 3.39", 0.0, -0.02], [6.0, -1.02, 34.7, "N 2.74", 0.0, 0.29], [11.1, -0.37, 32.27, "N 2.12", 0.08, 2.62], [16.6, 0.27, 21.17, "N 1.65", 2.71, 11.15], [17.9, 0.39, 17.76, "N 1.62", 4.57, 12.7], [25.7, 0.93, 5.0, "Si 1.82", 14.61, 15.35], [48.2, 1.45, 0.73, "Si 2.31", 9.83, 21.4], [90.0, 1.43, 0.27, "N 2.81", 5.0, 21.87], [162.4, 0.32, 1.3, "N 2.69", 7.45, 13.21], [184.4, -0.33, 3.0, "N 2.46", 8.71, 8.47], [200.2, -0.96, 4.05, "N 2.76", 8.25, 6.98], [229.6, -2.24, 4.35, "N 3.69", 6.4, 7.13], [269.9, null, null, null, 5.27, 6.08]]}}, "the_hardest_collision": {"about": "The step with the greatest force on the projectile, before anything had left. Its potential energy counts from the slab at rest and the projectile far away, and is a single point in each method on r²SCAN's structures.", "fs": 17.9, "depth_Å": 0.39, "nearest_atom": "N", "distance_Å": 1.62, "r²SCAN_force_eV_per_Å": 28.5, "the_projectile's_kinetic_energy_eV": 17.76, "potential_energy_eV": {"r²SCAN": 12.7, "r²SCAN+rVV10": 12.49, "PBEsol": 11.8, "RPBE": 12.97}, "the_methods'_spread": "1.17 eV, which is 3% of the impact's energy"}, "starting_structure": {"about": "36 atoms at and beneath the first contact, relaxed in r²SCAN. All places are in Cartesian Å, with x and y from the aim, and z from the host's top. The line of flight crosses x = y = 0 at z = -0.61.", "cell": [[-6.579, 11.395, 0.0], [-13.158, 0.0, 0.0], [0.0, 0.0, 21.5]], "r²SCAN_gap_on_these_k-points_eV": 3.24, "atoms": ["N -1.66 -3.74 0.00", "N -1.66 3.86 0.00", "N 1.42 -2.51 -0.46", "N -2.74 -1.13 -0.53", "Si -0.09 -3.62 -0.61", "Si -0.09 3.98 -0.61", "Si 3.75 0.97 -0.66", "Si -2.83 -2.82 -0.66", "N 1.02 2.64 -0.78", "Si -4.09 -0.02 -0.90", "Si 2.49 3.78 -0.90", "N -0.08 -0.22 -1.71", "Si 0.83 1.30 -1.86", "N 2.50 0.70 -1.88", "Si -1.80 -0.54 -1.93", "Si 0.87 -1.69 -1.94", "N -2.89 0.79 -1.99", "N -0.31 -2.92 -2.19", "N 0.24 2.02 -3.36", "Si 3.52 -2.04 -3.39", "N 1.83 -1.73 -3.40", "Si -3.06 1.76 -3.39", "N -2.30 -1.45 -3.40", "N -2.26 3.28 -3.42", "N 4.32 -0.52 -3.42", "Si 3.31 0.89 -3.44", "Si -0.58 3.58 -3.44", "Si -0.58 -4.02 -3.44", "Si -3.27 -2.91 -3.44", "N -0.11 -0.42 -4.86", "Si 0.56 1.17 -4.86", "Si -1.82 -0.64 -4.86", "Si 0.93 -1.80 -4.86", "N 2.29 0.98 -4.86", "N -2.53 0.95 -4.86", "N -0.09 -3.20 -4.86"]}, "run_times": ["r²SCAN relaxation in VASP (123 atoms): 603 s on 32 vCPUs (Intel Xeon).", "single points of a free atom or molecule in VASP, in several spin states (r²SCAN) (1 atoms): 32 s on 16 vCPUs (AMD EPYC).", "a leg of a r²SCAN trajectory in VASP, 2 runs (124 atoms): 680 to 7,251 s each on 32 vCPUs (AMD EPYC, Intel Xeon).", "single points in VASP (r²SCAN, r²SCAN+rVV10, PBEsol, RPBE), 2 runs (123 to 124 atoms): 268 to 284 s each on 32 vCPUs (AMD EPYC).", "single points of a free atom or molecule in VASP, in several spin states (r²SCAN, r²SCAN+rVV10, PBEsol, RPBE) (1 atoms): 54 s on 16 vCPUs (AMD EPYC).", "r²SCAN single point in VASP, with Bader's charges by critic2 (123 atoms): 191 s on 32 vCPUs (Intel Xeon)."]}